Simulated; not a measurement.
{"material": "P6₃/mmc C(0001) on P2₁3 RuSi(110)", "family": "metals on semiconductors and insulators", "design": {"substrate": "RuSi", "film": "C P6_3/mmc", "fit": 1}, "method": "One abrupt interface between two stoichiometric slabs in vacuum, at 0 K, with the film strained to the substrate. Indices are on the axes of each space group's standard setting. Each crystal was relaxed beforehand in r²SCAN+rVV10 in VASP. The learned potential PET-MAD ranked its faces and endings, and with D3 chose the arrangement, and but for magnetic metals and some other magnets set the film's thinning and inner displacements and each slab's far face, which DFT holds as they are. r²SCAN+rVV10 in our DFT code (PAW, 480 eV, dipole correction) relaxed up to 6 Å on each side of the interface, and the same atoms of each slab alone, for up to three pairs of endings. The values are those of the pair with the highest work of separation less the cost of its two cuts, which is the potential's less what the bare slabs gain in DFT. Band edges are those of the unstrained bulk crystals in HSE06, plus any spin–orbit shift from r²SCAN in VASP, lined up by the atoms' potentials in each slab's middle, and followed to the interface along any field there.", "check_against_measurements": {"summary": "The barriers were compared with published measurements on 249 pairs, whatever face was measured and with a pair's two barriers related by its measured gap, and were 0.45 eV off for electrons and 0.53 for holes (root mean square), with the largest misses on wide gaps. Their differences between two substrates under one metal beat predicting none, though for electrons only narrowly without the gaps of over 5 eV, but those between two metals on one substrate didn't: they were 0.44 eV off against 0.38, though 70% of those measured at 0.2 eV or more had the right sign. The works were compared with those of 62 pairs, mostly from liquid drops on ceramics or glass and then raised by 28% (the median by which the solid metals' calculated surface energies exceed their liquids' measured surface tensions), and were 0.76 J/m² too high on average, most of all on nitrides, SiC and diamond, and their differences were worse than predicting none (1.04 against 0.54 J/m²). The dipole is unchecked. Where two metals' barriers were calculated to differ by 0.65 eV or more, the measured difference was typically a third of that, so a ranking of metals is the calculation's, and may not hold in real contacts. The 25 electron barriers that were calculated at 0.6 eV or less, with 1.5 eV or more for holes, were 0.5 eV too low on average. About a fifth of the library was added after this comparison: most of its magnets, ordered alloys and semimetals, every crystal of over 24 atoms, and those with Pr, Nd or a noble gas. Eleven electron barriers with those metals, seven of them Cr's, were then 0.77 eV off, or 0.43 without Cr on BN, which was 2.2 eV too low. Three more were stopped unfinished.", "properties": {"electron barrier": {"bar": "missed, with an error in a change of substrate of 0.63 eV, against a bar of 0.40 and 1.31 for predicting no change", "least_change_taken_as_resolved": "0.65 eV"}, "hole barrier": {"bar": "missed, with an error in a change of substrate of 0.80 eV, against a bar of 0.40 and 1.71 for predicting no change", "least_change_taken_as_resolved": "0.8 eV"}}, "failed": {"a barrier's change between two metals on one substrate": "an error of 0.44 eV, against a bar of 0.40 and 0.38 for predicting no change", "work of separation": "an error in a change of 1.04 J/m², against a bar of 0.45 and 0.54 for predicting no change"}}, "known_limit": "Against measurements of liquid metals on crystals with a gap, this method's works of separation did worse than predicting no change. They are those of ideal, clean faces, and can be many times the measured ones, above all on diamond, SiC and nitrides.", "warnings": ["Nothing tests how far the two crystals would react in time, or whether this interface could be grown. Other faces, endings or oxygen contents can give very different values."], "caution": "Some of these results are doubtful; see the notes after them.", "substrate": {"formula": "RuSi", "space_group": "P2_13", "lattice_lengths_A": [4.701, 4.701, 4.701], "face": "(110)", "cells_in_the_ending": 1, "outer_planes_before_relaxing": "Si, RuSi at 0.6 Å, Ru₂ at 1.4 Å, RuSi at 2.2 Å", "on_the_relaxed_bare_face": "each element's outermost atom lies at a depth of 0.0 Å for Si and 0.5 Å for Ru", "hse06_gap_eV": 0.7, "r2scan_rvv10_gap_without_spin_orbit_coupling_eV": 0.3, "spin_orbit_coupling_included": true, "bare_ionisation_energy_eV": 5.49, "bare_electron_affinity_eV": 4.8}, "film": {"formula": "C", "space_group": "P6_3/mmc", "lattice_lengths_A": [2.456, 2.456, 6.64], "face": "(0001)", "cells_in_the_ending": 1, "outer_planes_before_relaxing": "C₂, C₂ at 3.3 Å", "note": "The lattice lengths are the unstrained crystal's, and the bare levels the strained film's.", "bare_work_function_eV": 4.26}, "fit": "12 cells of C(0001) on 2 of RuSi(110), with [11-20] along [001], in 62.5 Å² and 208 atoms; the film is strained by +4.2% and −4.3% in the plane and +0.0% along its normal", "values": {"electron_barrier_eV": 0.45, "hole_barrier_eV": 0.25, "work_of_separation_J_per_m2": 0.38, "shortest_distance_across_A": 3.13, "interface_dipole_eV": -0.99}, "standard_errors": {"electron_barrier_eV": 0.2, "hole_barrier_eV": 0.2, "interface_dipole_eV": 0.2}, "definitions": {"electron_barrier_eV": "The substrate's conduction edge less the Fermi level.", "hole_barrier_eV": "The Fermi level less the substrate's valence edge.", "work_of_separation_J_per_m2": "The energy to part the interface into two relaxed slabs, with the film still strained.", "shortest_distance_across_A": "The shortest distance between an atom of the substrate and one of the film.", "interface_dipole_eV": "How far joining raises the film's levels against the substrate's, from where a common vacuum level puts them.", "standard_errors": "Rough allowances for tied endings, a field in a slab, charge in r²SCAN's bands or a semimetal's gap on the k-mesh. They aren't statistical, and leave out the method's own error."}, "search": ["the learned potential PET-MAD, with D3's dispersion, relaxed 32 placings, and has a work of separation of 0.22 J/m² for this one", "RuSi ends, before relaxing and in one cell of its face, in Si, RuSi at 0.6 Å, Ru₂ at 1.4 Å, RuSi at 2.2 Å", "C ends, before relaxing and in one cell of its face, in C₂, C₂ at 3.3 Å"], "other_endings": [], "bonding": "shortest distance across 3.13 Å (C–Si, the film's atom first); contacts within 1.17 times their covalent radii and 0.7 Å of both atoms' shortest: none", "structure": {"cell_A": [[4.701, 0.0, 0.0], [0.0, 13.297, 0.0], [0.0, 0.0, 50.4]], "symbols": "Si Ru Si Ru Ru Ru Si Si Si Ru Si Ru Ru Ru Si Si Si Ru Si Ru Ru Ru Si Si Si Ru Si Ru Ru Ru Si Si Si Ru Si Ru Ru Ru Si Si Si Ru Si Ru Ru Ru Si Si Si Ru Si Ru Ru Ru Si Si Si Ru Si Ru Ru Ru Si Si Si Ru Si Ru Ru Ru Si Si Si Ru Si Ru Ru Ru Si Si Si Ru Si Ru Ru Ru Si Si Si Ru Si Ru Ru Ru Si Si Si Ru Si Ru Ru Ru Si Si Si Ru Si Ru Ru Ru Si Si C C C C C C C C C C C C C C C C C C C C C C C C C C C C C C C C C C C C C C C C C C C C C C C C C C C C C C C C C C C C C C C C C C C C C C C C C C C C C C C C C C C C C C C C C C C C C C C C", "substrate_atoms": 112, "positions_from_the_learned_potential_A": [[2.84, 3.23, 7.17], [0.52, 2.63, 7.69], [1.89, 0.64, 7.84], [4.22, 6.75, 8.44], [1.9, 5.0, 8.56], [2.92, 2.42, 9.38], [4.32, 4.45, 9.11], [0.44, 1.73, 9.91], [2.79, 6.61, 10.36], [0.54, 5.86, 10.95], [1.96, 3.95, 10.95], [4.15, 3.34, 11.76], [1.8, 1.66, 11.84], [2.92, 5.78, 12.61], [4.29, 1.08, 12.61], [0.41, 4.99, 13.19], [2.76, 3.32, 13.69], [0.56, 2.53, 14.27], [1.94, 0.58, 14.27], [4.14, 0.0, 15.07], [1.79, 4.99, 15.14], [2.92, 2.46, 15.93], [4.29, 4.4, 15.93], [0.41, 1.66, 16.52], [2.76, 0.0, 17.01], [0.56, 5.85, 17.6], [1.94, 3.91, 17.6], [4.14, 3.32, 18.4], [1.79, 1.66, 18.46], [2.92, 5.78, 19.26], [4.29, 1.08, 19.26], [0.41, 4.99, 19.84], [2.76, 3.32, 20.34], [0.56, 2.53, 20.92], [1.94, 0.58, 20.92], [4.14, 0.0, 21.72], [1.79, 4.99, 21.78], [2.92, 2.46, 22.58], [4.29, 4.4, 22.58], [0.41, 1.66, 23.17], [2.76, 0.0, 23.66], [0.56, 5.85, 24.25], [1.94, 3.91, 24.25], [4.15, 3.32, 25.02], [1.79, 1.65, 25.09], [2.89, 5.78, 25.91], [4.3, 1.04, 25.9], [0.44, 5.03, 26.51], [2.79, 3.25, 26.95], [0.57, 2.56, 27.48], [1.97, 0.53, 27.75], [4.25, 13.28, 28.29], [1.86, 4.87, 28.43], [2.88, 2.35, 29.16], [4.25, 4.34, 29.02], [0.5, 1.71, 29.66], [2.84, 9.88, 7.17], [0.52, 9.28, 7.69], [1.89, 7.29, 7.84], [4.22, 0.1, 8.44], [1.9, 11.65, 8.56], [2.92, 9.07, 9.38], [4.32, 11.1, 9.11], [0.44, 8.38, 9.91], [2.79, 13.26, 10.36], [0.54, 12.5, 10.95], [1.96, 10.6, 10.95], [4.15, 9.98, 11.76], [1.8, 8.31, 11.84], [2.92, 12.43, 12.61], [4.29, 7.73, 12.61], [0.41, 11.63, 13.19], [2.76, 9.97, 13.69], [0.56, 9.17, 14.27], [1.94, 7.23, 14.27], [4.14, 6.65, 15.07], [1.79, 11.63, 15.14], [2.92, 9.11, 15.93], [4.29, 11.05, 15.93], [0.41, 8.31, 16.52], [2.76, 6.65, 17.01], [0.56, 12.5, 17.6], [1.94, 10.56, 17.6], [4.14, 9.97, 18.4], [1.79, 8.31, 18.46], [2.92, 12.43, 19.26], [4.29, 7.73, 19.26], [0.41, 11.63, 19.84], [2.76, 9.97, 20.34], [0.56, 9.17, 20.92], [1.94, 7.23, 20.92], [4.14, 6.65, 21.72], [1.79, 11.63, 21.78], [2.92, 9.11, 22.58], [4.29, 11.05, 22.58], [0.41, 8.31, 23.17], [2.76, 6.65, 23.66], [0.56, 12.5, 24.25], [1.94, 10.56, 24.25], [4.15, 9.97, 25.02], [1.8, 8.3, 25.09], [2.9, 12.43, 25.9], [4.3, 7.68, 25.9], [0.44, 11.67, 26.5], [2.79, 9.89, 26.95], [0.57, 9.2, 27.48], [1.97, 7.17, 27.76], [4.25, 6.63, 28.3], [1.87, 11.52, 28.41], [2.87, 9.01, 29.16], [4.25, 10.99, 29.01], [0.49, 8.36, 29.67], [2.96, 12.85, 43.23], [2.96, 11.39, 43.23], [2.97, 12.74, 39.64], [1.8, 11.99, 39.64], [2.9, 12.84, 36.17], [2.9, 11.37, 36.17], [2.87, 12.76, 32.76], [1.69, 12.01, 32.77], [4.14, 10.64, 43.23], [4.14, 9.17, 43.23], [4.15, 10.52, 39.64], [2.97, 9.77, 39.64], [4.07, 10.62, 36.16], [4.07, 9.15, 36.16], [4.04, 10.55, 32.75], [2.87, 9.79, 32.75], [0.61, 12.85, 43.23], [0.61, 11.39, 43.23], [0.62, 12.74, 39.64], [4.15, 11.99, 39.64], [0.55, 12.84, 36.16], [0.55, 11.37, 36.16], [0.52, 12.76, 32.76], [4.04, 12.01, 32.75], [1.79, 10.64, 43.23], [1.79, 9.17, 43.23], [1.8, 10.52, 39.64], [0.62, 9.77, 39.64], [1.72, 10.62, 36.16], [1.72, 9.16, 36.17], [1.69, 10.54, 32.76], [0.52, 9.79, 32.75], [2.96, 8.42, 43.23], [2.96, 6.96, 43.23], [2.97, 8.31, 39.64], [1.8, 7.56, 39.64], [2.9, 8.4, 36.16], [2.9, 6.94, 36.17], [2.87, 8.32, 32.74], [1.69, 7.57, 32.74], [4.14, 6.2, 43.23], [4.14, 4.74, 43.23], [4.15, 6.09, 39.64], [2.97, 5.34, 39.64], [4.07, 6.19, 36.17], [4.07, 4.72, 36.16], [4.04, 6.11, 32.74], [2.87, 5.36, 32.74], [0.61, 8.42, 43.23], [0.61, 6.96, 43.23], [0.62, 8.31, 39.64], [4.15, 7.56, 39.64], [0.55, 8.4, 36.16], [0.55, 6.94, 36.16], [0.52, 8.33, 32.75], [4.04, 7.57, 32.74], [1.79, 6.2, 43.23], [1.79, 4.74, 43.23], [1.8, 6.09, 39.64], [0.62, 5.34, 39.64], [1.72, 6.18, 36.17], [1.72, 4.72, 36.16], [1.69, 6.11, 32.74], [0.52, 5.36, 32.74], [2.96, 3.99, 43.23], [2.96, 2.52, 43.23], [2.97, 3.88, 39.64], [1.8, 3.12, 39.64], [2.9, 3.97, 36.16], [2.9, 2.5, 36.17], [2.87, 3.89, 32.74], [1.69, 3.14, 32.75], [4.14, 1.77, 43.23], [4.14, 0.31, 43.23], [4.15, 1.66, 39.64], [2.97, 0.91, 39.64], [4.07, 1.75, 36.16], [4.07, 0.29, 36.17], [4.05, 1.68, 32.75], [2.87, 0.93, 32.76], [0.61, 3.99, 43.23], [0.61, 2.52, 43.23], [0.62, 3.88, 39.64], [4.15, 3.12, 39.64], [0.55, 3.97, 36.16], [0.55, 2.51, 36.16], [0.52, 3.9, 32.74], [4.05, 3.14, 32.74], [1.79, 1.77, 43.23], [1.79, 0.31, 43.23], [1.8, 1.66, 39.64], [0.62, 0.91, 39.64], [1.72, 1.75, 36.17], [1.72, 0.29, 36.17], [1.7, 1.68, 32.76], [0.52, 0.93, 32.77]], "relaxed_positions_A": [[2.84, 3.23, 7.17], [0.52, 2.63, 7.69], [1.89, 0.64, 7.84], [4.22, 6.75, 8.44], [1.9, 5.0, 8.56], [2.92, 2.42, 9.38], [4.32, 4.45, 9.11], [0.44, 1.73, 9.91], [2.79, 6.61, 10.36], [0.54, 5.86, 10.95], [1.96, 3.95, 10.95], [4.15, 3.34, 11.76], [1.8, 1.66, 11.84], [2.92, 5.78, 12.61], [4.29, 1.08, 12.61], [0.41, 4.99, 13.19], [2.76, 3.32, 13.69], [0.56, 2.53, 14.27], [1.94, 0.58, 14.27], [4.14, 0.0, 15.07], [1.79, 4.99, 15.14], [2.92, 2.46, 15.93], [4.29, 4.4, 15.93], [0.41, 1.66, 16.52], [2.76, 0.0, 17.01], [0.56, 5.85, 17.6], [1.94, 3.91, 17.6], [4.14, 3.32, 18.4], [1.79, 1.66, 18.46], [2.92, 5.78, 19.26], [4.29, 1.08, 19.26], [0.41, 4.99, 19.84], [2.76, 3.32, 20.34], [0.56, 2.53, 20.92], [1.94, 0.58, 20.92], [4.14, 0.0, 21.72], [1.79, 4.99, 21.78], [2.92, 2.46, 22.58], [4.29, 4.4, 22.58], [0.41, 1.66, 23.17], [2.76, 0.0, 23.66], [0.56, 5.85, 24.25], [1.94, 3.91, 24.25], [4.14, 3.33, 25.01], [1.8, 1.66, 25.07], [2.91, 5.79, 25.91], [4.32, 1.03, 25.9], [0.43, 5.0, 26.53], [2.81, 3.28, 26.97], [0.58, 2.55, 27.45], [1.96, 0.55, 27.77], [4.25, 13.28, 28.28], [1.86, 4.91, 28.42], [2.91, 2.4, 29.15], [4.26, 4.37, 29.1], [0.52, 1.72, 29.66], [2.84, 9.88, 7.17], [0.52, 9.28, 7.69], [1.89, 7.29, 7.84], [4.22, 0.1, 8.44], [1.9, 11.65, 8.56], [2.92, 9.07, 9.38], [4.32, 11.1, 9.11], [0.44, 8.38, 9.91], [2.79, 13.26, 10.36], [0.54, 12.5, 10.95], [1.96, 10.6, 10.95], [4.15, 9.98, 11.76], [1.8, 8.31, 11.84], [2.92, 12.43, 12.61], [4.29, 7.73, 12.61], [0.41, 11.63, 13.19], [2.76, 9.97, 13.69], [0.56, 9.17, 14.27], [1.94, 7.23, 14.27], [4.14, 6.65, 15.07], [1.79, 11.63, 15.14], [2.92, 9.11, 15.93], [4.29, 11.05, 15.93], [0.41, 8.31, 16.52], [2.76, 6.65, 17.01], [0.56, 12.5, 17.6], [1.94, 10.56, 17.6], [4.14, 9.97, 18.4], [1.79, 8.31, 18.46], [2.92, 12.43, 19.26], [4.29, 7.73, 19.26], [0.41, 11.63, 19.84], [2.76, 9.97, 20.34], [0.56, 9.17, 20.92], [1.94, 7.23, 20.92], [4.14, 6.65, 21.72], [1.79, 11.63, 21.78], [2.92, 9.11, 22.58], [4.29, 11.05, 22.58], [0.41, 8.31, 23.17], [2.76, 6.65, 23.66], [0.56, 12.5, 24.25], [1.94, 10.56, 24.25], [4.14, 9.98, 25.01], [1.8, 8.31, 25.08], [2.91, 12.44, 25.91], [4.32, 7.68, 25.9], [0.43, 11.64, 26.53], [2.81, 9.93, 26.97], [0.58, 9.2, 27.46], [1.97, 7.2, 27.77], [4.26, 6.63, 28.29], [1.86, 11.56, 28.42], [2.91, 9.05, 29.16], [4.26, 11.02, 29.11], [0.52, 8.37, 29.67], [2.9, 12.85, 43.09], [2.9, 11.38, 43.09], [2.91, 12.74, 39.5], [1.73, 11.98, 39.5], [2.9, 12.83, 36.16], [2.9, 11.36, 36.15], [2.87, 12.73, 32.79], [1.69, 11.98, 32.79], [4.08, 10.63, 43.09], [4.08, 9.17, 43.09], [4.09, 10.52, 39.5], [2.91, 9.77, 39.5], [4.08, 10.61, 36.15], [4.08, 9.15, 36.15], [4.05, 10.51, 32.81], [2.87, 9.76, 32.79], [0.55, 12.85, 43.09], [0.55, 11.38, 43.09], [0.56, 12.74, 39.5], [4.09, 11.98, 39.5], [0.55, 12.83, 36.16], [0.55, 11.36, 36.16], [0.52, 12.73, 32.8], [4.05, 11.97, 32.8], [1.73, 10.63, 43.09], [1.73, 9.17, 43.09], [1.73, 10.52, 39.5], [0.56, 9.77, 39.5], [1.73, 10.61, 36.15], [1.73, 9.15, 36.15], [1.69, 10.51, 32.8], [0.52, 9.76, 32.81], [2.9, 8.42, 43.09], [2.9, 6.95, 43.09], [2.91, 8.3, 39.5], [1.73, 7.55, 39.5], [2.9, 8.39, 36.15], [2.9, 6.93, 36.15], [2.87, 8.29, 32.8], [1.7, 7.54, 32.79], [4.08, 6.2, 43.09], [4.08, 4.74, 43.09], [4.09, 6.09, 39.5], [2.91, 5.34, 39.5], [4.08, 6.18, 36.15], [4.08, 4.72, 36.15], [4.05, 6.08, 32.8], [2.87, 5.32, 32.8], [0.55, 8.42, 43.09], [0.55, 6.95, 43.09], [0.56, 8.3, 39.5], [4.09, 7.55, 39.5], [0.55, 8.39, 36.15], [0.55, 6.93, 36.15], [0.52, 8.29, 32.8], [4.04, 7.54, 32.8], [1.73, 6.2, 43.09], [1.73, 4.74, 43.09], [1.73, 6.09, 39.5], [0.56, 5.34, 39.5], [1.73, 6.18, 36.15], [1.73, 4.72, 36.15], [1.7, 6.08, 32.79], [0.52, 5.33, 32.79], [2.9, 3.98, 43.09], [2.9, 2.52, 43.09], [2.91, 3.87, 39.5], [1.73, 3.12, 39.5], [2.9, 3.96, 36.16], [2.9, 2.5, 36.16], [2.87, 3.86, 32.81], [1.7, 3.11, 32.81], [4.08, 1.77, 43.09], [4.08, 0.3, 43.09], [4.09, 1.66, 39.5], [2.91, 0.9, 39.5], [4.08, 1.75, 36.16], [4.08, 0.28, 36.16], [4.05, 1.64, 32.82], [2.87, 0.89, 32.81], [0.55, 3.98, 43.09], [0.55, 2.52, 43.09], [0.56, 3.87, 39.5], [4.09, 3.12, 39.5], [0.55, 3.96, 36.15], [0.55, 2.5, 36.15], [0.52, 3.86, 32.8], [4.05, 3.11, 32.81], [1.73, 1.77, 43.09], [1.73, 0.3, 43.09], [1.73, 1.66, 39.5], [0.56, 0.9, 39.5], [1.73, 1.75, 36.16], [1.73, 0.28, 36.16], [1.7, 1.65, 32.82], [0.52, 0.89, 32.82]], "largest_force_eV_per_A": 0.179}, "notes_on_the_results": {"warnings": ["Alone, the slab of RuSi has states deep in its gap, as a face that isn't fully reconstructed does. Its bare levels, the dipole and the work may therefore be far from a real surface's, and so may the line-up where the crystals hardly bond.", "The Fermi level has reached r²SCAN's own valence band, whose carriers hold it back, so the barriers are less sure. The edges are read just behind the relaxed atoms.", "C has few states at its Fermi level, which its faces, strain or doping can therefore move, and it's calculated without spin–orbit coupling. On this k-mesh its slab shows a gap of 0.23 eV, within which that level is unsure, and the standard errors allow half of it."]}, "run_times": ["structure search with the learned potential PET-MAD and D3 (208 atoms): 919 s on 16 vCPUs (AMD EPYC).", "r²SCAN+rVV10 potentials and edges of a bulk crystal in our DFT code (8 atoms): 6 s on 16 vCPUs (AMD EPYC).", "HSE06 band edges of a bulk crystal in our DFT code (8 atoms): 9 s on 16 vCPUs (AMD EPYC).", "r²SCAN+rVV10 relaxation of a slab in our DFT code, 3 runs (96 to 208 atoms): 183 to 982 s each on 16 vCPUs (Intel Xeon).", "r²SCAN+rVV10 single point of a slab in our DFT code, 2 runs (112 to 208 atoms): 238 to 436 s each on 60 vCPUs (Intel Xeon).", "r²SCAN+rVV10 single point of a slab in our DFT code (96 atoms): 65 s on 16 vCPUs (AMD EPYC)."]}